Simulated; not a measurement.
{"formula": "LaAg2Sn2", "space_group": "P4/nmm", "property": "Bader charges", "method": {"name": "r²SCAN, with Bader's analysis of the density", "program": "our DFT code", "known_error": "In our tests on over 100 crystals, our DFT code's and VASP's mean charges of an element differed by 0.01 e in the median, and by about 0.3 e at most, in perchlorates, where our DFT code's match a calculation with all the electrons."}, "notes": ["Sites are numbered by element in the order of the structure's list, and are given only where an element's atoms differ by 0.05 e or more.", "A Bader charge is not an oxidation state: in a salt it's usually smaller, and in an alloy it also counts how the atoms share the space.", "Our own script averages the atoms' charges, and gives any maximum of the density on a bond between two like atoms of a non-metal or metalloid to those atoms.", "Electrons between the atoms, as in an electride, count as an atom's unless the density has a maximum there.", "The values leave out spin–orbit coupling."], "caution": "The crystal's structure or ground state is in some doubt; see the notes after the results.", "structure": {"origin_choice": 2, "cell": {"a": 4.59, "c": 11.695}, "sites": [["La", "2c", 0.25, 0.25, 0.2408], ["Ag", "2a", 0.75, 0.25, 0], ["Ag", "2c", 0.25, 0.25, 0.6395], ["Sn", "2b", 0.75, 0.25, 0.5], ["Sn", "2c", 0.25, 0.25, 0.8665]], "relaxed_in": "r²SCAN", "starting_structure": "a guess, made by putting other elements into another crystal's structure, and relaxing or resizing it with learned potentials"}, "values": {"mean_charges_e": {"La": 1.55, "Ag": -0.55, "Sn": -0.23}, "charges_of_unlike_sites_e": {"Ag1": -0.44, "Ag2": -0.66, "Sn1": -0.1, "Sn2": -0.35}, "mean_basin_volumes_Å3": {"La": 25.2, "Ag": 22.7, "Sn": 26.3}}, "ground_state": {"method": "r²SCAN", "program": "our DFT code", "energy_above_hull_meV_per_atom": 26, "magnetic_order": "none"}, "notes_on_the_results": {"notes": ["The remaining notes are on the crystal's structure and ground state.", "Another structure of this formula, one built by analogy with a form of LaAg₂Ge₂, in space group I4/mmm, lies 26 meV per atom below the crystal."]}, "run_times": {"this_property": ["Our DFT code, r²SCAN single point with Bader charges (10 atoms, 384 k-points): 32 s on 4 vCPUs (Intel Xeon)."]}}